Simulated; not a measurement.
{"formula": "SrAu2F12", "space_group": "P-4m2", "property": "infrared spectrum", "method": {"name": "r²SCAN+rVV10, from the harmonic vibrations at Γ and the Born charges, with the response to a field in r²SCAN", "program": "dft", "known_error": "In our tests of r²SCAN on 200 measured infrared and Raman lines of 41 crystals, half of the frequencies were within 1.6% and nine in ten within 7%, soft ones worst, but no intensity was compared with a measurement."}, "notes": ["By symmetry, the optical modes are 6A1 + 3B1, seen in Raman spectra alone; 6B2 + 12E, seen in both Raman and infrared spectra; and 3A2, seen in neither.", "Only a few kinds of bond are examined in naming a mode's motion, so it may also stretch others.", "The lines are at their harmonic, transverse frequencies, and a negative one is imaginary. Stability away from Γ wasn't calculated. Intensities are areas, averaged over directions and for a mole of the formula as it's written. A relative one has the largest as 100, and is null where symmetry forbids the line. Brackets give the direction of the field that is absorbed. Only the main shares of the kinetic energy are given.", "The values leave out spin–orbit coupling.", "The remaining notes are on the crystal's structure and ground state.", "In our tests on compounds of Rh, Ir, Pd, Pt or Au with oxygen or a halogen, the gap in r²SCAN+rVV10 was typically 30 to 50% narrower than HSE06's, which may itself be too wide.", "With spin–orbit coupling a gap in r²SCAN+rVV10 is usually too narrow, so it needn't be nearer the real one than the gap without."], "caution": "Some of these results are doubtful; see the notes after them.", "values": {"infrared_active_lines": 18, "strongest_line_cm-1": null, "as_calculated_for_the_unstable_structure": {"strongest_line_cm-1": 631, "its_intensity_km_per_mol": 576, "total_intensity_km_per_mol": 1636, "highest_polar_longitudinal_frequency_cm-1": 681, "lines": [{"frequency_cm-1": -56, "symmetry": "E (⊥ c)", "relative_intensity": 5, "raman_active": true, "kinetic_energy": "F 81%, Sr 17%", "motion": "turns AuF₆ groups"}, {"frequency_cm-1": 63, "symmetry": "A1", "relative_intensity": null, "raman_active": true, "kinetic_energy": "Au 68%, F 32%", "motion": "shifts AuF₆ groups"}, {"frequency_cm-1": 63, "symmetry": "E (⊥ c)", "relative_intensity": 0, "raman_active": true, "kinetic_energy": "Au 54%, F 43%", "motion": "shifts AuF₆ groups"}, {"frequency_cm-1": 89, "symmetry": "A2", "relative_intensity": null, "raman_active": false, "kinetic_energy": "F 100%", "motion": "turns AuF₆ groups"}, {"frequency_cm-1": 93, "symmetry": "E (⊥ c)", "relative_intensity": 1, "raman_active": true, "kinetic_energy": "F 82%", "motion": "turns AuF₆ groups"}, {"frequency_cm-1": 96, "symmetry": "B1", "relative_intensity": null, "raman_active": true, "kinetic_energy": "F 100%", "motion": "turns AuF₆ groups"}, {"frequency_cm-1": 125, "symmetry": "E (⊥ c)", "relative_intensity": 23, "raman_active": true, "kinetic_energy": "Sr 54%, F 35%"}, {"frequency_cm-1": 126, "symmetry": "B2 (∥ c)", "relative_intensity": 8, "raman_active": true, "kinetic_energy": "Sr 83%"}, {"frequency_cm-1": 186, "symmetry": "E (⊥ c)", "relative_intensity": 0, "raman_active": true, "kinetic_energy": "F 100%", "motion": "bends AuF₆ groups"}, {"frequency_cm-1": 217, "symmetry": "E (⊥ c)", "relative_intensity": 2, "raman_active": true, "kinetic_energy": "F 100%", "motion": "bends AuF₆ groups"}, {"frequency_cm-1": 237, "symmetry": "E (⊥ c)", "relative_intensity": 0, "raman_active": true, "kinetic_energy": "F 98%", "motion": "bends AuF₆ groups"}, {"frequency_cm-1": 240, "symmetry": "B2 (∥ c)", "relative_intensity": 0, "raman_active": true, "kinetic_energy": "F 94%", "motion": "bends AuF₆ groups"}, {"frequency_cm-1": 241, "symmetry": "A2", "relative_intensity": null, "raman_active": false, "kinetic_energy": "F 100%", "motion": "bends AuF₆ groups"}, {"frequency_cm-1": 247, "symmetry": "E (⊥ c)", "relative_intensity": 0, "raman_active": true, "kinetic_energy": "F 94%", "motion": "bends AuF₆ groups"}, {"frequency_cm-1": 249, "symmetry": "A1", "relative_intensity": null, "raman_active": true, "kinetic_energy": "F 95%", "motion": "bends AuF₆ groups"}, {"frequency_cm-1": 253, "symmetry": "B1", "relative_intensity": null, "raman_active": true, "kinetic_energy": "F 100%", "motion": "bends AuF₆ groups"}, {"frequency_cm-1": 265, "symmetry": "E (⊥ c)", "relative_intensity": 3, "raman_active": true, "kinetic_energy": "F 84%, Au 15%", "motion": "bends AuF₆ groups"}, {"frequency_cm-1": 284, "symmetry": "B2 (∥ c)", "relative_intensity": 7, "raman_active": true, "kinetic_energy": "F 86%", "motion": "bends AuF₆ groups"}, {"frequency_cm-1": 299, "symmetry": "A1", "relative_intensity": null, "raman_active": true, "kinetic_energy": "F 91%", "motion": "bends AuF₆ groups"}, {"frequency_cm-1": 311, "symmetry": "E (⊥ c)", "relative_intensity": 21, "raman_active": true, "kinetic_energy": "F 85%", "motion": "bends AuF₆ groups"}, {"frequency_cm-1": 589, "symmetry": "A2", "relative_intensity": null, "raman_active": false, "kinetic_energy": "F 100%", "motion": "stretches Au–F antisymmetrically"}, {"frequency_cm-1": 589, "symmetry": "B1", "relative_intensity": null, "raman_active": true, "kinetic_energy": "F 100%", "motion": "stretches Au–F antisymmetrically"}, {"frequency_cm-1": 590, "symmetry": "A1", "relative_intensity": null, "raman_active": true, "kinetic_energy": "F 100%", "motion": "stretches Au–F"}, {"frequency_cm-1": 592, "symmetry": "B2 (∥ c)", "relative_intensity": 2, "raman_active": true, "kinetic_energy": "F 100%", "motion": "stretches Au–F"}, {"frequency_cm-1": 604, "symmetry": "A1", "relative_intensity": null, "raman_active": true, "kinetic_energy": "F 98%", "motion": "stretches Au–F"}, {"frequency_cm-1": 604, "symmetry": "B2 (∥ c)", "relative_intensity": 11, "raman_active": true, "kinetic_energy": "F 98%", "motion": "stretches Au–F antisymmetrically"}, {"frequency_cm-1": 631, "symmetry": "E (⊥ c)", "relative_intensity": 100, "raman_active": true, "kinetic_energy": "F 84%, Au 16%", "motion": "stretches Au–F antisymmetrically"}, {"frequency_cm-1": 639, "symmetry": "E (⊥ c)", "relative_intensity": 33, "raman_active": true, "kinetic_energy": "F 82%, Au 18%", "motion": "stretches Au–F antisymmetrically"}, {"frequency_cm-1": 654, "symmetry": "A1", "relative_intensity": null, "raman_active": true, "kinetic_energy": "F 84%, Au 16%", "motion": "stretches Au–F antisymmetrically"}, {"frequency_cm-1": 655, "symmetry": "B2 (∥ c)", "relative_intensity": 66, "raman_active": true, "kinetic_energy": "F 84%, Au 16%", "motion": "stretches Au–F antisymmetrically"}]}}, "structure": {"cell": {"a": 6.08, "c": 6.505}, "sites": [["Sr", "1a", 0, 0, 0], ["Au", "2g", 0, 0.5, 0.2587], ["F", "2g", 0, 0.5, 0.549], ["F", "2g", 0, 0.5, 0.9637], ["F", "8l", 0.2087, 0.2647, 0.2491]], "relaxed_in": "r²SCAN+rVV10", "starting_structure": "a guess, made by putting other elements into another crystal's structure, and relaxing or resizing it with learned potentials"}, "ground_state": {"method": "r²SCAN+rVV10", "program": "dft", "energy_above_hull_meV_per_atom": 0, "magnetic_order": "none"}, "notes_on_the_results": {"notes": ["No line or strength counts as a value, since the structure is unstable.", "The Born charges, as means over directions and each element's atoms, are 2.44 for Sr, 2.74 for Au and −0.66 for F. A line's dipole needn't follow from the mean Born charges, since their principal values run from −1.41 to −0.23 for F.", "An imaginary frequency means that in r²SCAN+rVV10 the crystal would distort along that vibration. Moving the atoms along the vibration at 56i cm⁻¹ would lower the space group to Pm or C2, or further, depending on how its components are combined."]}, "run_times": {"this_property": ["r²SCAN+rVV10 finite-difference Γ-point phonons with their ground state (15 atoms, 64 k-points): 52 s on 16 vCPUs (AMD EPYC).", "r²SCAN DFPT permittivity and Born charges with their ground state (15 atoms, 64 k-points, further k-points of its own for the field's response): 25 s on 16 vCPUs (AMD EPYC).", "Together these used 21 vCPU-minutes."]}}